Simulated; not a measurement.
{"title": "Ga dissolved in Ti₃SiC₂", "series": ["Ga in conducting carbides, between the sites", "Ga in conducting carbides, on a metal's site", "Ga in conducting carbides, on a non-metal's site", "Guests in Ti₃SiC₂, between the sites", "Guests in Ti₃SiC₂, on the C site", "Guests in Ti₃SiC₂, on the Si site", "Guests in Ti₃SiC₂, on the Ti site"], "method": "Plane-wave PAW DFT in our DFT code, in a neutral periodic cell of the ideal crystal, of fixed size, at 0 K, with no zero-point energy or spin–orbit coupling. The learned potential PET-OMat-S 1.0 proposed starting structures, and gives none of the values. r²SCAN relaxed them with quicker settings: a 2×2×2 k-mesh, a smearing of 0.2 eV, coarser grids, larger cores for a host's late metals, and plane waves that fade out around 390 eV. r²SCAN's energies are single points at those structures, on a 6×6×4 mesh (interpolated from a coarser one) with that cutoff at 390 eV and a search for lower electronic and magnetic states, and are extrapolated from a smearing of 0.1 eV to none. PBEsol, RPBE and optB86b-vdW gave single points on the coarse mesh, with spin only where r²SCAN has moments and with those structures stretched to each one's own lattice, and take r²SCAN's correction for the mesh.", "definitions": "A solution energy is that of putting one guest atom in the crystal, and is positive where that costs energy. The guest comes from orthorhombic (α) Ga. A removed host atom joins its own pure element (hexagonal close-packed Ti; diamond-cubic Si; diamond), so energies for different sites aren't for one equilibrium. A relaxation volume is by how much the defect would swell the crystal at a fixed shape (which the bulk modulus also assumes), from the cell's pressure. The strain energy is roughly what that swelling would take off the solution energy, and hasn't been taken off.", "known_errors": "These solution energies haven't been checked against measurements. In tests, a final mesh 1.6 times as dense moved 9 solution energies by 0.03 eV on average (0.9% of their size, and 0.06 eV at most). Cells of twice the size moved 15 solution energies by 0.05 eV on average (1.4% of their size, and 0.19 eV at most). VASP in our DFT code's place moved 9 solution energies by 0.01 eV on average (0.3% of their size, and 0.03 eV at most).", "host": {"name": "Ti₃SiC₂", "structure": "layered MAX phase", "space_group": "P6_3/mmc (194)", "r²SCAN lattice constants, Å": [3.067, 3.067, 17.681], "r²SCAN bulk modulus, GPa": 193, "supercell": "192 sites, at least 12.27 Å from their images", "formation energy, eV per atom": {"r²SCAN": -0.97, "PBEsol": -0.93, "RPBE": -0.86, "optB86b-vdW": -0.93}, "r²SCAN mean Bader charges, e": {"Ti": 1.62, "Si": -1.04, "C": -1.92}}, "sites": {"on the Ti site": {"solution energy, eV": {"against pure Ti": {"r²SCAN": 3.87, "PBEsol": 3.77, "RPBE": 3.7, "optB86b-vdW": 3.8}}, "agreement": "r²SCAN, PBEsol, RPBE and optB86b-vdW put it from 3.70 to 3.87 eV, a spread of 4% of r²SCAN's value.", "in r²SCAN": {"guest's nearest atoms' distances, Å": {"C": [2.08, 2.08, 2.08]}, "guest's Bader charge, e": 1.02, "guest's Bader volume, Å³": 10.7, "guest's moment, μB": 0.0, "relaxation volume, Å³": 1.1, "those distances in the perfect crystal, Å": {"C": [2.09, 2.09, 2.09], "Si": [2.7, 2.7, 2.7]}, "guest's distance from the site, Å": 0.09, "largest move of a host atom, Å": 0.04, "strain energy of the fixed cell, eV": 0.0, "atoms around the guest (x y z from it, Å)": "C 1.57 0.90 1.04; C 0.00 -1.81 1.04; C -1.57 0.90 1.04; Si 0.00 1.74 -2.14; Si -1.51 -0.87 -2.14; Si 1.54 -0.89 -2.15; Ti 0.00 1.77 2.31; Ti -1.53 -0.88 2.31; Ti 1.53 -0.89 2.31; Ti 1.53 2.64 -0.08; Ti -1.52 -2.65 -0.08; Ti 3.05 0.00 -0.08; Ti 1.52 -2.65 -0.08; Ti -1.53 2.64 -0.08; Ti -3.05 0.01 -0.08", "each Wyckoff site's energy over the lowest, with the quicker settings, eV": [["2a", 1.25], ["4f", 0.0]]}}, "on the Si site": {"solution energy, eV": {"against pure Si": {"r²SCAN": -0.03, "PBEsol": 0.18, "RPBE": 0.05, "optB86b-vdW": 0.08}}, "agreement": "r²SCAN, PBEsol, RPBE and optB86b-vdW put it from -0.03 to 0.18 eV, and differ on its sign.", "in r²SCAN": {"guest's nearest atoms' distances, Å": {"Ti": [2.72, 2.72, 2.72, 2.73, 2.73, 2.73], "Si": [3.03, 3.03, 3.03, 3.03, 3.04, 3.04]}, "guest's Bader charge, e": -0.77, "guest's Bader volume, Å³": 19.3, "guest's moment, μB": 0.0, "relaxation volume, Å³": 2.8, "those distances in the perfect crystal, Å": {"Ti": [2.7, 2.7, 2.7, 2.7, 2.7, 2.7], "Si": [3.07, 3.07, 3.07, 3.07, 3.07, 3.07]}, "guest's distance from the site, Å": 0.01, "largest move of a host atom, Å": 0.05, "strain energy of the fixed cell, eV": 0.0, "atoms around the guest (x y z from it, Å)": "Ti -1.54 0.89 -2.06; Ti -1.54 0.89 2.07; Ti 0.01 -1.78 -2.06; Ti 0.01 -1.78 2.07; Ti 1.54 0.89 -2.07; Ti 1.54 0.89 2.07; Si -1.48 -2.64 0.00; Si 1.55 2.60 0.00; Si -3.03 0.04 0.00; Si -1.55 2.61 0.00; Si 3.04 0.03 0.00; Si 1.50 -2.65 0.00"}}, "on the C site": {"solution energy, eV": {"against pure C": {"r²SCAN": 4.64, "PBEsol": 4.42, "RPBE": 4.44, "optB86b-vdW": 4.43}}, "agreement": "r²SCAN, PBEsol, RPBE and optB86b-vdW put it from 4.42 to 4.64 eV, a spread of 5% of r²SCAN's value.", "in r²SCAN": {"guest's nearest atoms' distances, Å": {"Ti": [2.31, 2.31, 2.32, 2.4, 2.4, 2.4]}, "guest's Bader charge, e": -1.07, "guest's Bader volume, Å³": 17.1, "guest's moment, μB": 0.0, "relaxation volume, Å³": 14.1, "those distances in the perfect crystal, Å": {"Ti": [2.09, 2.09, 2.09, 2.19, 2.19, 2.19]}, "guest's distance from the site, Å": 0.13, "largest move of a host atom, Å": 0.3, "strain energy of the fixed cell, eV": 0.05, "atoms around the guest (x y z from it, Å)": "Ti 1.73 -1.00 -1.16; Ti -1.73 -1.00 -1.16; Ti 0.00 2.00 -1.16; Ti -1.64 0.95 1.47; Ti 1.64 0.95 1.47; Ti 0.00 -1.89 1.47; C -3.10 -0.01 0.11; C 1.54 2.69 0.11; C 3.10 -0.01 0.11; C -1.54 2.69 0.11; C 1.56 -2.68 0.11; C -1.56 -2.68 0.11; C -1.54 -0.89 2.69; C 0.00 1.78 2.69; C 1.54 -0.89 2.69"}}, "added, as an interstitial": {"solution energy, eV": {"r²SCAN": 1.06, "PBEsol": 1.1, "RPBE": 1.14, "optB86b-vdW": 1.26}, "agreement": "r²SCAN, PBEsol, RPBE and optB86b-vdW put it from 1.06 to 1.26 eV, a spread of 19% of r²SCAN's value.", "in r²SCAN": {"form": "The guest is on a site of Si, 0.05 Å from its centre. Empty or shared site: Si (3.1 Å from the guest). An atom of Si (3.2 Å from the guest) lies off the sites, 2.35 Å from an atom of Si. An atom of Si (4.4 Å from the guest) lies off the sites, 2.32 Å from an atom of Si.", "guest's nearest atoms' distances, Å": {"Ti": [2.71, 2.71, 2.74, 2.74, 2.76, 2.76], "Si": [2.94, 2.98, 2.98, 3.06, 3.17, 3.24]}, "guest's Bader charge, e": -0.77, "guest's Bader volume, Å³": 19.8, "guest's moment, μB": 0.0, "relaxation volume, Å³": 12.0, "atoms around the guest (x y z from it, Å)": "Ti 0.02 1.73 2.08; Ti 0.02 1.73 -2.08; Ti -1.51 -0.93 -2.09; Ti -1.51 -0.93 2.09; Ti 1.53 -0.96 -2.08; Ti 1.53 -0.97 2.08; Si -2.94 -0.08 0.00; Si 1.40 2.63 0.00; Si -1.46 2.60 0.00; Si -1.56 -2.64 0.00; Si 1.28 -2.90 0.00; Si 2.99 -1.25 0.00", "strain energy of the fixed cell, eV": 0.04}}}, "run_times": ["r²SCAN relaxation of the perfect supercell, in our DFT code (192 atoms): 189 s on 16 vCPUs (AMD EPYC).", "r²SCAN single points at the full cutoff, on the fine mesh with a search for lower electronic states, and on the coarse mesh, in our DFT code (192 atoms): 1,131 s on 32 vCPUs (AMD EPYC).", "single points in PBEsol, RPBE, optB86b-vdW, in our DFT code (192 atoms): 349 s on 8 vCPUs (AMD EPYC).", "relaxations of a reference crystal or molecule in each functional, in our DFT code, 10 runs (2 to 12 atoms): 4 to 217 s each on 8 vCPUs (AMD EPYC, Intel Xeon).", "a search for single sites' forms with the learned potential PET-OMat-S 1.0, which only proposes structures, 3 runs (192 atoms): 76 to 170 s each on 4 vCPUs (Intel Xeon).", "r²SCAN relaxations of one site, in our DFT code, 3 runs (192 atoms): 232 to 509 s each on 8 vCPUs (AMD EPYC 9755).", "r²SCAN single points at the full cutoff, on the fine mesh with a search for lower electronic states, and on the coarse mesh, in our DFT code, 9 runs (192 to 193 atoms): 49 to 64 s each on one H100.", "single points in PBEsol, RPBE, optB86b-vdW, in our DFT code, 4 runs (192 to 193 atoms): 13 to 46 s each on one H100.", "a search for forms and paths with the learned potential PET-OMat-S 1.0, which only proposes structures, 2 runs (193 atoms): 2,652 to 3,683 s each on 8 vCPUs (Intel Xeon).", "a stretch of the search for the lowest path, which is many r²SCAN relaxations and elastic bands, in our DFT code (193 atoms): 1,403 s on one H100."]}